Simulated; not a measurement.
{"formula": "Ra4PbSe5", "space_group": "I4", "property": "electric field gradients and quadrupole couplings", "method": {"name": "r²SCAN+rVV10", "program": "dft", "known_error": "In our tests on 74 crystals, 83 quadrupole couplings of various elements lay typically 10% from the measured ones, and within 25% four times in five, though small ones can be far off."}, "notes": ["The gradients are for atoms at rest. Vzz is the tensor's principal value of largest size. A site's number counts its element's sites in the structure's order.", "Spin–orbit coupling is left out, which can move the gradients at and beside Pb. In our tests it moved some heavy elements' by next to nothing, and Bi's in Bi₂Se₃ by over half.", "We haven't compared a gradient at Ra and Pb with measurement, so the known error doesn't cover it.", "The remaining notes are on the crystal's structure and ground state.", "Nearly all the compounds of Ra from which the hull is built are copies of like elements' compounds, so a missing competing phase is likelier than usual.", "The gap in r²SCAN+rVV10 is typically 20 to 30% too narrow, by our tests.", "With spin–orbit coupling a gap in r²SCAN+rVV10 is usually too narrow, so it needn't be nearer the real one than the gap without."], "values": {"sites": {"Ra": {"Vzz_1e21_V_per_m2": -5.56, "asymmetry": 0.74}, "Pb": {"Vzz_1e21_V_per_m2": -19.7, "asymmetry": 0.0, "Vzz_axis": "along c (towards a neighbouring Se)"}, "Se1": {"Vzz_1e21_V_per_m2": 18.5, "asymmetry": 0.0}, "Se2": {"Vzz_1e21_V_per_m2": 8.61, "asymmetry": 0.07}}}, "structure": {"cell": {"a": 10.551, "c": 6.753}, "sites": [["Ra", "8c", 0.0993, 0.2985, 0], ["Pb", "2a", 0, 0, 0.4731], ["Se", "2a", 0, 0, 0.0519], ["Se", "8c", 0.0959, 0.2898, 0.4994]], "relaxed_in": "r²SCAN+rVV10", "starting_structure": "a guess, made by putting other elements into another crystal's structure, with its cell estimated from like compounds, by learned potentials and a fit to DFT's volumes"}, "ground_state": {"method": "r²SCAN+rVV10", "program": "dft", "energy_above_hull_meV_per_atom": 17, "magnetic_order": "none"}, "notes_on_the_results": {"notes": ["By Löwdin's projections, Pb's p orbital along the axis of Vzz holds 0.54 electrons, and the two across it 0.50 each on average. These counts move charge from anions to cations, so they compare only between sites with like neighbours, and to about 0.03 electron. In our tests an imbalance of under 0.2 electron followed the gradient poorly."]}, "run_times": {"this_property": ["r²SCAN+rVV10 single point with electric field gradients (10 atoms, 96 k-points): 1.8 min on 4 vCPUs (Intel Xeon).", "r²SCAN+rVV10 single point (10 atoms, 96 k-points): 2.7 min on 4 vCPUs (Intel Xeon).", "Together these used 18 vCPU-minutes."]}}